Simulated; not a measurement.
{"title": "Ar dissolved in Ni₃Al, between its sites and at its vacancies", "series": ["Ar in intermetallic compounds, at vacancies", "Ar in intermetallic compounds, between the sites", "Light impurities in Ni₃Al, at Al vacancies", "Light impurities in Ni₃Al, at Ni vacancies", "Light impurities in Ni₃Al, between the sites"], "method": "Plane-wave PAW DFT in VASP 6.6.1, in a neutral periodic cell of the ideal crystal, of fixed size, with no spin–orbit coupling. The supercells have no spin, though PBEsol tested the guest's main structures for a moment. The learned potentials PET-MAD-S 1.6 and PET-OMat-S 1.0 proposed structures and shaped the optimiser's steps, and give none of the values. r²SCAN relaxed them with quicker settings: a coarse 2×2×2 k-mesh, a smearing of 0.2 eV, a cutoff of 400 eV, and softer PAW datasets, some with fewer semicore shells. Those also gave the guest's force constants, by central differences with the host held still. Its final energies are single points at 500 eV, with the recommended or harder datasets, on a 6×6×6 mesh in the coarse mesh's density (Harris's energy), extrapolated from a smearing of 0.1 eV to none. For those each structure was given any symmetry that it had within 0.1 Å, and stretched to those datasets' lattice, which was relaxed at 800 eV. r²SCAN+rVV10, PBEsol and RPBE gave single points at those structures on the coarse mesh, stretched to each one's own lattice (for r²SCAN+rVV10 only to first order, by the pressure), and take r²SCAN's correction for the mesh and its force constants. Each relaxed its own gases and elements.", "search": "Each potential relaxed the guest from starts all over the crystal and within 2.8 Å of each vacancy, and shook the lowest forms. Forms with a neighbour of another element in the vacancy, and the guest at that neighbour's site, were also sought. r²SCAN screened the unlike low ones by single points, and relaxed the likeliest. A lower form can be missed, and the guest meets no other defect or guest. Twenty random cases were searched again, harder and from another seed but with the same potentials. They gave no lower interstitial, and one trap that was 0.04 eV lower. ", "definitions": "A solution energy is that of putting one guest atom in the crystal, in the lowest form found, and is positive where that costs energy. It's static unless it has the zero-point energies, of the guest and the gas alone. At a vacancy the guest may take the empty site or lie beside it, and the removed atom joins its own pure element (face-centred cubic Al; face-centred cubic Ni), so those energies are lower in a crystal that is poor in that element, and the sites are not for one equilibrium. A binding energy is that gained when an interstitial guest meets a vacancy that is already there. A solubility is the guests per host atom in equilibrium with 1 bar of each named gas, for an ideal gas and guests that don't meet. Above about −2 it only says how far the guest's activity must fall for the solution to be dilute, and any compound that the guest forms with the host would cap it. Values at a temperature count the guest's own harmonic vibrations and its equivalent places, but not the host's vibrations, expansion, melting or changes of phase, which can be worth a decade or two. A relaxation volume is the defect's swelling of the crystal at a fixed shape: the rise in the cell's pressure times its volume, over the bulk modulus for an even scaling of the perfect crystal. A free crystal's can differ much where the crystal is anisotropic or its atoms shift under pressure, and a small one even in sign. The strain energy is roughly what the even swelling would release, and hasn't been taken off.", "known_errors": "We found no sound measurement for this sort of guest and host, so these values are unchecked. In tests, a still finer mesh moved solution and binding energies by up to 0.07 eV (6%) in eight cases, harder datasets at 600 eV by up to 0.04 eV (1%) in six, and a self-consistent density moved five solution energies by up to 0.03 eV (1%). Seventeen metals' vacancies were within 3% of a second program's. The fine mesh's own correction can be 0.6 eV (20 to 60%), so the other methods, which borrow it, aren't wholly independent. The cell's size wasn't tested. Relaxation volumes come from the coarse mesh, and were up to 12% off for five interstitials, and probably about 20% for copper's vacancy, though one doubtful test gave 50%.", "doubts": ["With spin, r²SCAN makes this crystal ferromagnetic. These runs leave that out.", "Some of these results are doubtful; see the notes after them."], "host": {"name": "Ni₃Al", "structure": "Cu₃Au type", "space_group": "Pm-3m (221)", "r²SCAN lattice constants, Å": [3.523, 3.523, 3.523], "r²SCAN bulk modulus, under a uniform stretch with no relaxation, GPa": 203, "supercell": "108 sites, about 11 Å or more from their images", "formation energy, eV per atom": {"r²SCAN": -0.42, "r²SCAN+rVV10": -0.41, "PBEsol": -0.45, "RPBE": -0.42}, "r²SCAN mean Bader charges, e": {"Ni": -0.68, "Al": 2.03}}, "forms": {"as an interstitial": {"solution energy, eV": {"from Ar gas": {"static": {"r²SCAN": 10.87, "r²SCAN+rVV10": 10.81, "PBEsol": 10.12, "RPBE": 10.58}, "with zero-point energies": {"r²SCAN": 10.93, "r²SCAN+rVV10": 10.87, "PBEsol": 10.17, "RPBE": 10.64}}}, "agreement": "r²SCAN, r²SCAN+rVV10, PBEsol and RPBE put the static solution energy from Ar gas from 10.12 to 10.87 eV, a spread of 7% of r²SCAN's value.", "log₁₀ of the solubility in this form": {"under Ar": {"100 °C": {"r²SCAN": -154.2, "r²SCAN+rVV10": -153.3, "PBEsol": -144.0, "RPBE": -150.2}, "400 °C": {"r²SCAN": -88.5, "r²SCAN+rVV10": -88.0, "PBEsol": -82.9, "RPBE": -86.3}, "800 °C": {"r²SCAN": -58.0, "r²SCAN+rVV10": -57.7, "PBEsol": -54.5, "RPBE": -56.6}}}, "r²SCAN's lowest form": {"form": "The guest lies 1.09 Å from the nearest site, which is one of Ni. Site with no atom of its own within 0.7 Å: Ni (1.1 Å from the guest). An atom of Ni (2.0 Å from the guest) lies off the sites, or shares one.", "guest's nearest atoms' distances, Å": {"Ni": [2.04, 2.14, 2.14, 2.14, 2.14, 2.61]}, "guest's Bader charge, e": -0.37, "guest's Bader volume, Å³": 12.1, "quanta of the guest's vibrations, meV": [33, 33, 44], "relaxation volume, Å³": 27.2, "strain energy of the fixed cell, eV": 0.4, "atoms around the guest (x y z from it, Å)": "Ni 0.00 2.04 0.00; Ni 0.00 -0.86 -1.96; Ni -1.96 -0.86 0.00; Ni 1.96 -0.86 0.00; Ni 0.00 -0.86 1.96; Ni 0.00 -2.61 0.00; Al -1.85 1.19 -1.85; Al 1.85 1.19 -1.85; Al -1.85 1.19 1.85; Al 1.85 1.19 1.85"}, "other low forms": [{"static energy over that form, eV": {"r²SCAN": 0.17, "r²SCAN+rVV10": 0.17, "PBEsol": 0.19, "RPBE": 0.13}, "in r²SCAN": {"form": "The guest lies 1.49 Å from the nearest site, which is one of Ni.", "guest's nearest atoms' distances, Å": {"Ni": [2.04, 2.04, 2.04, 2.32, 2.32, 2.32]}, "guest's Bader charge, e": -0.37, "guest's Bader volume, Å³": 11.9, "quanta of the guest's vibrations, meV": [23, 44, 44], "relaxation volume, Å³": 27.0, "strain energy of the fixed cell, eV": 0.39, "atoms around the guest (x y z from it, Å)": "Ni 0.57 -1.87 -0.57; Ni -1.87 0.57 -0.57; Ni 0.57 0.57 1.87; Ni 0.38 0.38 -2.26; Ni 2.26 0.38 -0.38; Ni 0.38 2.26 -0.38; Al -1.53 -1.53 1.53; Al -1.47 -1.47 -2.19; Al 2.19 -1.47 1.47; Al -1.47 2.19 1.47; Al 2.22 -1.44 -2.22; Al -1.44 2.22 -2.22; Al 2.22 2.22 1.44"}}]}, "at the Al vacancy": {"lone vacancy's formation energy, eV": {"r²SCAN": 3.87, "r²SCAN+rVV10": 3.95, "PBEsol": 4.01, "RPBE": 3.52}, "solution energy, with the making of the vacancy, eV": {"from Ar gas": {"static": {"r²SCAN": 8.86, "r²SCAN+rVV10": 8.75, "PBEsol": 8.51, "RPBE": 8.6}, "with zero-point energies": {"r²SCAN": 8.89, "r²SCAN+rVV10": 8.78, "PBEsol": 8.54, "RPBE": 8.63}}}, "binding energy, eV": {"static": {"r²SCAN": 5.88, "r²SCAN+rVV10": 6.01, "PBEsol": 5.62, "RPBE": 5.51}, "with zero-point energies": {"r²SCAN": 5.91, "r²SCAN+rVV10": 6.04, "PBEsol": 5.65, "RPBE": 5.53}}, "agreement": "r²SCAN, r²SCAN+rVV10, PBEsol and RPBE put the static binding energy from 5.51 to 6.01 eV, a spread of 9% of r²SCAN's value.", "log₁₀ of the vacancies per host atom that would trap half of the guests": {"100 °C": {"r²SCAN": -80.2, "r²SCAN+rVV10": -81.9, "PBEsol": -76.7, "RPBE": -75.1}, "400 °C": {"r²SCAN": -44.7, "r²SCAN+rVV10": -45.7, "PBEsol": -42.8, "RPBE": -41.9}, "800 °C": {"r²SCAN": -28.2, "r²SCAN+rVV10": -28.8, "PBEsol": -27.0, "RPBE": -26.4}}, "in r²SCAN": {"form": "The guest is on a site of Al, 0.0 Å from its centre.", "guest's nearest atoms' distances, Å": {"Ni": [2.61, 2.61, 2.61, 2.61, 2.61, 2.61, 2.61, 2.61, 2.61, 2.61, 2.61, 2.61]}, "guest's Bader charge, e": -0.18, "guest's Bader volume, Å³": 13.5, "quanta of the guest's vibrations, meV": [19, 19, 19], "relaxation volume, Å³": 10.0, "strain energy of the fixed cell, eV": 0.05, "atoms around the guest (x y z from it, Å)": "Ni 1.85 1.85 0.00; Ni -1.85 1.85 0.00; Ni 1.85 -1.85 0.00; Ni -1.85 -1.85 0.00; Ni 1.85 0.00 1.85; Ni -1.85 0.00 1.85; Ni 0.00 1.85 1.85; Ni 0.00 -1.85 1.85; Ni 1.85 0.00 -1.85; Ni -1.85 0.00 -1.85; Ni 0.00 1.85 -1.85; Ni 0.00 -1.85 -1.85"}}, "at the Ni vacancy": {"lone vacancy's formation energy, eV": {"r²SCAN": 1.69, "r²SCAN+rVV10": 1.77, "PBEsol": 1.75, "RPBE": 1.5}, "solution energy, with the making of the vacancy, eV": {"from Ar gas": {"static": {"r²SCAN": 7.74, "r²SCAN+rVV10": 7.63, "PBEsol": 7.15, "RPBE": 7.45}, "with zero-point energies": {"r²SCAN": 7.77, "r²SCAN+rVV10": 7.66, "PBEsol": 7.18, "RPBE": 7.48}}}, "binding energy, eV": {"static": {"r²SCAN": 4.83, "r²SCAN+rVV10": 4.95, "PBEsol": 4.71, "RPBE": 4.63}, "with zero-point energies": {"r²SCAN": 4.86, "r²SCAN+rVV10": 4.98, "PBEsol": 4.74, "RPBE": 4.66}}, "agreement": "r²SCAN, r²SCAN+rVV10, PBEsol and RPBE put the static binding energy from 4.63 to 4.95 eV, a spread of 7% of r²SCAN's value.", "log₁₀ of the vacancies per host atom that would trap half of the guests": {"100 °C": {"r²SCAN": -65.9, "r²SCAN+rVV10": -67.6, "PBEsol": -64.3, "RPBE": -63.2}, "400 °C": {"r²SCAN": -36.8, "r²SCAN+rVV10": -37.7, "PBEsol": -35.9, "RPBE": -35.3}, "800 °C": {"r²SCAN": -23.2, "r²SCAN+rVV10": -23.8, "PBEsol": -22.7, "RPBE": -22.2}}, "in r²SCAN": {"form": "The guest is on a site of Ni, 0.0 Å from its centre.", "guest's nearest atoms' distances, Å": {"Ni": [2.57, 2.57, 2.57, 2.57, 2.57, 2.57, 2.57, 2.57], "Al": [2.7, 2.7, 2.7, 2.7]}, "guest's Bader charge, e": -0.28, "guest's Bader volume, Å³": 13.9, "quanta of the guest's vibrations, meV": [15, 22, 22], "relaxation volume, Å³": 12.5, "strain energy of the fixed cell, eV": 0.08, "atoms around the guest (x y z from it, Å)": "Ni 0.00 -1.83 1.81; Ni -1.83 0.00 1.81; Ni 1.83 0.00 1.81; Ni 0.00 1.83 1.81; Ni 0.00 -1.83 -1.81; Ni -1.83 0.00 -1.81; Ni 1.83 0.00 -1.81; Ni 0.00 1.83 -1.81; Al -1.91 -1.91 0.00; Al 1.91 -1.91 0.00; Al -1.91 1.91 0.00; Al 1.91 1.91 0.00; Ni 3.50 0.00 0.00; Ni -3.50 0.00 0.00; Ni 0.00 3.50 0.00; Ni 0.00 -3.50 0.00"}}}, "notes_on_the_results": {"doubts": ["The fixed cell holds 0.40 eV of strain with the lowest interstitial, and in a larger one its energy would probably be lower by half of that or more."]}, "run_times": ["a perfect crystal, relaxed in r²SCAN in VASP, 4 runs (1 to 4 atoms): 50 to 210 s each on 32 vCPUs (AMD EPYC, Intel Xeon).", "a perfect crystal, relaxed in PBEsol in VASP, 3 runs (1 to 4 atoms): 27 to 46 s each on 32 vCPUs (AMD EPYC, Intel Xeon).", "a perfect crystal, relaxed in RPBE in VASP, 3 runs (1 to 4 atoms): 27 to 111 s each on 32 vCPUs (AMD EPYC, Intel Xeon).", "a perfect crystal, relaxed in r²SCAN+rVV10 in VASP, 3 runs (1 to 4 atoms): 52 to 128 s each on 32 vCPUs (AMD EPYC, Intel Xeon).", "a reference gas, relaxed in r²SCAN in VASP, with its vibrations (1 atoms): 55 s on 16 vCPUs (AMD EPYC).", "a reference gas, relaxed in PBEsol in VASP, with its vibrations (1 atoms): 25 s on 16 vCPUs (Intel Xeon).", "a reference gas, relaxed in RPBE in VASP, with its vibrations (1 atoms): 31 s on 16 vCPUs (AMD EPYC).", "a reference gas, relaxed in r²SCAN+rVV10 in VASP, with its vibrations (1 atoms): 80 s on 16 vCPUs (Intel Xeon).", "single points in r²SCAN and r²SCAN+rVV10 in VASP, with Bader charges by critic2, and r²SCAN's levels on the fine mesh, 8 runs (107 to 109 atoms): 1,655 to 6,057 s each on 32 vCPUs (AMD EPYC, Intel Xeon).", "a PBEsol single point in VASP, on the coarse mesh, 8 runs (107 to 109 atoms): 442 to 1,348 s each on 16 vCPUs (AMD EPYC, Intel Xeon).", "a RPBE single point in VASP, on the coarse mesh, 8 runs (107 to 109 atoms): 549 to 884 s each on 16 vCPUs (AMD EPYC, Intel Xeon).", "a search for forms and paths with the learned potential PET-MAD-S 1.6, which only proposes structures (109 atoms): 660 s on 8 vCPUs (AMD EPYC).", "a search for forms and paths with the learned potential PET-OMat-S 1.0, which only proposes structures (109 atoms): 651 s on 8 vCPUs (AMD EPYC).", "the choice of the next runs, with any further paths from the learned potential PET-MAD-S 1.6, 12 runs: 3 to 363 s each on 4 vCPUs (AMD EPYC, Intel Xeon).", "a r²SCAN single point in VASP, to screen a proposed structure, 46 runs (107 to 109 atoms): 726 to 2,049 s each on 16 vCPUs (AMD EPYC, Intel Xeon).", "a r²SCAN relaxation in VASP, with the guest's force constants, 9 runs (108 to 109 atoms): 1,519 to 6,861 s each on 32 vCPUs (AMD EPYC, Intel Xeon).", "a r²SCAN search for a saddle in VASP, with the guest's force constants and a descent to its ends, 8 runs (109 atoms): 1,787 to 5,821 s each on 32 vCPUs (AMD EPYC, Intel Xeon).", "a r²SCAN search for a saddle in VASP, from an elastic band, with the guest's force constants and a descent to its ends, 3 runs (109 atoms): 6,340 to 23,664 s each on 32 vCPUs (AMD EPYC).", "PBEsol single points in VASP, with and without spin, 4 runs (108 to 109 atoms): 1,520 to 2,395 s each on 16 vCPUs (AMD EPYC, Intel Xeon).", "a search for single sites' forms with the learned potential PET-MAD-S 1.6, which only proposes structures, 2 runs (107 atoms): 252 to 267 s each on 4 vCPUs (AMD EPYC).", "a search for single sites' forms with the learned potential PET-OMat-S 1.0, which only proposes structures, 2 runs (107 atoms): 87 to 129 s each on 4 vCPUs (AMD EPYC).", "a r²SCAN relaxation in VASP, 3 runs (107 atoms): 808 to 8,146 s each on 32 vCPUs (AMD EPYC, Intel Xeon).", "a search for the guest's forms at a vacancy with the learned potential PET-MAD-S 1.6, which only proposes structures, 4 runs (108 atoms): 164 to 274 s each on 8 vCPUs (AMD EPYC).", "a search for the guest's forms at a vacancy with the learned potential PET-OMat-S 1.0, which only proposes structures, 2 runs (108 atoms): 128 to 175 s each on 8 vCPUs (AMD EPYC)."]}